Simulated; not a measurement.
{"material": "Fd-3m NdMg₂(111) on C2/m As₂Te₃(100)", "family": "metals on semiconductors and insulators", "design": {"substrate": "As2Te3", "film": "NdMg2", "fit": 1}, "method": "One abrupt interface between two stoichiometric slabs in vacuum, at 0 K, with the film strained to the substrate. Indices are on the axes of each space group's standard setting. Each crystal was relaxed beforehand in r²SCAN+rVV10 in VASP. The learned potential PET-MAD ranked its faces and endings, and with D3 chose the arrangement, and but for magnetic metals and some other magnets set the film's thinning and inner displacements and each slab's far face, which DFT holds as they are. r²SCAN+rVV10 in our DFT code (PAW, 480 eV, dipole correction) relaxed up to 6 Å on each side of the interface, and the same atoms of each slab alone, for up to three pairs of endings. The values are those of the pair with the highest work of separation less the cost of its two cuts, which is the potential's less what the bare slabs gain in DFT. Band edges are those of the unstrained bulk crystals in HSE06, plus any spin–orbit shift from r²SCAN in VASP, lined up by the atoms' potentials in each slab's middle, and followed to the interface along any field there.", "check_against_measurements": {"summary": "The barriers were compared with published measurements on 249 pairs, whatever face was measured and with a pair's two barriers related by its measured gap, and were 0.45 eV off for electrons and 0.53 for holes (root mean square), with the largest misses on wide gaps. Their differences between two substrates under one metal beat predicting none, though for electrons only narrowly without the gaps of over 5 eV, but those between two metals on one substrate didn't: they were 0.44 eV off against 0.38, though 70% of those measured at 0.2 eV or more had the right sign. The works were compared with those of 62 pairs, mostly from liquid drops on ceramics or glass and then raised by 28% (the median by which the solid metals' calculated surface energies exceed their liquids' measured surface tensions), and were 0.76 J/m² too high on average, most of all on nitrides, SiC and diamond, and their differences were worse than predicting none (1.04 against 0.54 J/m²). The dipole is unchecked. Where two metals' barriers were calculated to differ by 0.65 eV or more, the measured difference was typically a third of that, so a ranking of metals is the calculation's, and may not hold in real contacts. The 25 electron barriers that were calculated at 0.6 eV or less, with 1.5 eV or more for holes, were 0.5 eV too low on average. About a fifth of the library was added after this comparison: most of its magnets, ordered alloys and semimetals, every crystal of over 24 atoms, and those with Pr, Nd or a noble gas. Eleven electron barriers with those metals, seven of them Cr's, were then 0.77 eV off, or 0.43 without Cr on BN, which was 2.2 eV too low. Three more were stopped unfinished.", "properties": {"electron barrier": {"bar": "missed, with an error in a change of substrate of 0.63 eV, against a bar of 0.40 and 1.31 for predicting no change", "least_change_taken_as_resolved": "0.65 eV"}, "hole barrier": {"bar": "missed, with an error in a change of substrate of 0.80 eV, against a bar of 0.40 and 1.71 for predicting no change", "least_change_taken_as_resolved": "0.8 eV"}}, "failed": {"a barrier's change between two metals on one substrate": "an error of 0.44 eV, against a bar of 0.40 and 0.38 for predicting no change", "work of separation": "an error in a change of 1.04 J/m², against a bar of 0.45 and 0.54 for predicting no change"}}, "known_limit": "Against measurements of liquid metals on crystals with a gap, this method's works of separation did worse than predicting no change. They are those of ideal, clean faces, and can be many times the measured ones, above all on diamond, SiC and nitrides. Our DFT code often warns that a k-mesh, which is shifted off Γ, lacks the crystal's symmetry. For 107 bulk crystals with that warning, the HSE06 gaps were within 0.1 eV of VASP's. Its effect on the slabs is untested.", "warnings": ["Spin–orbit coupling may close or invert As₂Te₃'s gap, which these edges don't allow for, so they may be out by a few tenths of an eV.", "The 4f electrons of Nd are held in the core, as for a trivalent atom, by pslibrary's PAW files with an added f projector that was set by agreement with VASP.", "Nothing tests how far the two crystals would react in time, or whether this interface could be grown. Other faces, endings or oxygen contents can give very different values."], "caution": "Some of these results are doubtful; see the notes after them.", "substrate": {"formula": "As2Te3", "space_group": "C2/m", "lattice_lengths_A": [14.653, 4.022, 10.022], "face": "(100)", "cells_in_the_ending": 1, "outer_planes_before_relaxing": "Te, AsTe at 1.3 Å, AsTe at 2.6 Å", "on_the_relaxed_bare_face": "each element's outermost atom lies at a depth of 0.0 Å for Te and 1.2 Å for As", "hse06_gap_eV": 0.67, "r2scan_rvv10_gap_without_spin_orbit_coupling_eV": 0.57, "spin_orbit_coupling_included": true, "bare_ionisation_energy_eV": 4.89, "bare_electron_affinity_eV": 4.22}, "film": {"formula": "NdMg2", "space_group": "Fd-3m", "lattice_lengths_A": [8.653, 8.653, 8.653], "face": "(111)", "cells_in_the_ending": 1, "outer_planes_before_relaxing": "Mg₃, Nd at 1.9 Å, Mg at 2.5 Å", "on_the_relaxed_bare_face": "each element's outermost atom lies at a depth of 0.0 Å for Mg and 1.9 Å for Nd", "note": "The lattice lengths are the unstrained crystal's, and the bare levels the strained film's.", "bare_work_function_eV": 3.9}, "fit": "5 cells of NdMg₂(111) on 4 of As₂Te₃(100), with [1-21] along [011], in 161.2 Å² and 250 atoms; the film is strained by +2.7% and −3.1% in the plane and +0.2% along its normal", "values": {"electron_barrier_eV": 0.09, "hole_barrier_eV": 0.58, "work_of_separation_J_per_m2": 1.61, "shortest_distance_across_A": 2.5, "interface_dipole_eV": -0.41}, "standard_errors": {"electron_barrier_eV": 0.2, "hole_barrier_eV": 0.2, "interface_dipole_eV": 0.2}, "definitions": {"electron_barrier_eV": "The substrate's conduction edge less the Fermi level.", "hole_barrier_eV": "The Fermi level less the substrate's valence edge.", "work_of_separation_J_per_m2": "The energy to part the interface into two relaxed slabs, with the film still strained.", "shortest_distance_across_A": "The shortest distance between an atom of the substrate and one of the film.", "interface_dipole_eV": "How far joining raises the film's levels against the substrate's, from where a common vacuum level puts them.", "standard_errors": "Rough allowances for tied endings, a field in a slab, charge in r²SCAN's bands or a semimetal's gap on the k-mesh. They aren't statistical, and leave out the method's own error."}, "search": ["the learned potential PET-MAD, with D3's dispersion, relaxed 32 placings of 2 pairs of endings, and has a work of separation of 1.59 J/m² for this one", "As₂Te₃ ends, before relaxing and in one cell of its face, in Te, AsTe at 1.3 Å, AsTe at 2.6 Å", "NdMg₂ ends, before relaxing and in one cell of its face, in Mg₃, Nd at 1.9 Å, Mg at 2.5 Å", "the potential has no spin, and was given La in place of Nd"], "other_endings": [], "bonding": "shortest distance across 2.50 Å (Mg–As, the film's atom first); contacts within 1.17 times their covalent radii and 0.7 Å of both atoms' shortest: Mg–As 5.6 per nm² at 2.50–2.74 Å, Mg–Te 13.0 per nm² at 2.72–3.17 Å, Nd–As 1.2 per nm² at 2.96 Å, Nd–Te 1.9 per nm² at 3.17–3.26 Å", "structure": {"cell_A": [[4.022, 10.022, 0.0], [-12.065, 10.022, 0.0], [0.0, 0.0, 57.6]], "symbols": "Te As Te As Te Te As Te As Te Te As Te As Te Te As Te As Te Te As Te As Te Te As Te As Te Te As Te As Te Te As Te As Te Te As Te As Te Te As Te As Te Te As Te As Te Te As Te As Te Te As Te As Te Te As Te As Te Te As Te As Te Te As Te As Te Te As Te As Te Te As Te As Te Te As Te As Te Te As Te As Te Te As Te As Te Te As Te As Te Te As Te As Te Te As Te As Te Te As Te As Te Te As Te As Te Te As Te As Te Te As Te As Te Te As Te As Te Te As Te As Te Te As Te As Te Te As Te As Te Nd Mg Nd Mg Mg Mg Nd Mg Nd Mg Mg Mg Nd Mg Nd Mg Mg Mg Nd Mg Nd Mg Mg Mg Nd Mg Nd Mg Mg Mg Nd Mg Nd Mg Mg Mg Nd Mg Nd Mg Mg Mg Nd Mg Nd Mg Mg Mg Nd Mg Nd Mg Mg Mg Nd Mg Nd Mg Mg Mg Nd Mg Nd Mg Mg Mg Nd Mg Nd Mg Mg Mg Nd Mg Nd Mg Mg Mg Nd Mg Nd Mg Mg Mg Nd Mg Nd Mg Mg Mg", "substrate_atoms": 160, "positions_from_the_learned_potential_A": [[-6.03, 15.15, 7.29], [-8.04, 16.53, 8.49], [-4.03, 11.85, 8.7], [-6.04, 13.51, 9.83], [-10.06, 8.78, 10.13], [-4.02, 15.39, 10.85], [-8.05, 10.63, 11.16], [-6.04, 12.29, 12.28], [-6.03, 17.58, 12.46], [-8.04, 18.98, 13.66], [-4.02, 14.64, 14.66], [-6.03, 16.04, 15.86], [-6.03, 11.32, 16.04], [-4.02, 12.97, 17.15], [-8.04, 8.18, 17.42], [-6.03, 14.82, 18.2], [-6.03, 10.03, 18.47], [-4.02, 11.68, 19.58], [-8.04, 6.96, 19.76], [-10.05, 8.37, 20.97], [-6.03, 14.05, 21.96], [-8.04, 15.45, 23.17], [-4.02, 10.73, 23.34], [-6.03, 12.38, 24.45], [-6.03, 17.61, 24.72], [-4.02, 14.23, 25.51], [-8.04, 19.46, 25.78], [-6.03, 11.09, 26.89], [-6.03, 16.39, 27.06], [-8.04, 17.8, 28.27], [-4.02, 13.45, 29.26], [-6.05, 14.79, 30.29], [-6.17, 10.0, 30.71], [-3.79, 11.84, 31.41], [-8.0, 6.88, 31.69], [-6.1, 13.6, 32.84], [-9.5, 9.61, 33.08], [-4.19, 11.37, 35.04], [-4.06, 15.18, 33.7], [-5.43, 17.22, 35.24], [-6.03, 5.13, 7.29], [-4.02, 16.53, 8.49], [-0.01, 11.85, 8.7], [-2.02, 13.51, 9.83], [-6.04, 8.78, 10.13], [-4.02, 5.36, 10.85], [-4.03, 10.63, 11.16], [-2.02, 12.29, 12.28], [-6.03, 7.55, 12.46], [-8.04, 8.96, 13.66], [-4.02, 4.61, 14.66], [-6.03, 6.02, 15.86], [-2.01, 11.32, 16.04], [-0.0, 12.97, 17.15], [-4.02, 8.18, 17.42], [-2.01, 14.82, 18.2], [-2.01, 10.03, 18.47], [-0.0, 11.68, 19.58], [-4.02, 6.96, 19.76], [-6.03, 8.37, 20.97], [-2.01, 14.05, 21.96], [-4.02, 15.45, 23.17], [-0.0, 10.73, 23.34], [-2.01, 12.38, 24.45], [-6.03, 7.59, 24.72], [-4.02, 4.21, 25.51], [-8.04, 9.44, 25.78], [-2.01, 11.09, 26.89], [-6.03, 6.37, 27.06], [-8.04, 7.78, 28.27], [-4.02, 3.43, 29.26], [-5.69, 5.24, 30.61], [-1.9, 10.11, 30.64], [0.19, 11.93, 31.71], [-4.07, 6.7, 32.3], [-2.0, 13.6, 32.63], [-6.05, 8.37, 32.78], [0.01, 10.6, 34.32], [-2.03, 2.31, 36.15], [-2.08, 14.93, 36.1], [2.01, 5.13, 7.29], [-0.0, 6.5, 8.49], [-8.05, 11.85, 8.7], [-10.06, 13.51, 9.83], [2.0, 8.78, 10.13], [-8.05, 15.39, 10.85], [-0.01, 0.61, 11.16], [-10.06, 12.29, 12.28], [2.01, 7.55, 12.46], [0.0, 8.96, 13.66], [-8.04, 14.64, 14.66], [2.01, 6.02, 15.86], [-10.05, 11.32, 16.04], [-8.04, 12.97, 17.15], [-8.04, 18.2, 17.42], [-10.05, 14.82, 18.2], [-10.05, 10.03, 18.47], [-8.04, 11.68, 19.58], [-8.04, 16.98, 19.76], [2.01, 8.37, 20.97], [-10.05, 14.05, 21.96], [0.0, 5.43, 23.17], [-8.04, 10.73, 23.34], [-10.05, 12.38, 24.45], [2.01, 7.59, 24.72], [-8.04, 14.23, 25.51], [0.0, 9.44, 25.78], [-10.05, 11.09, 26.89], [2.01, 6.37, 27.06], [0.0, 7.78, 28.27], [-8.04, 13.45, 29.26], [-9.57, 15.23, 30.76], [-10.14, 10.23, 30.56], [-8.31, 11.55, 31.94], [-8.0, 17.07, 31.92], [-9.97, 13.81, 33.04], [2.09, 8.6, 33.08], [-8.0, 10.97, 36.09], [-7.93, 14.9, 34.43], [2.58, 7.01, 35.91], [-2.01, 5.13, 7.29], [-4.02, 6.5, 8.49], [-0.01, 1.83, 8.7], [-2.02, 3.48, 9.83], [-2.02, 8.78, 10.13], [-0.0, 5.36, 10.85], [-0.01, 10.63, 11.16], [-2.02, 2.27, 12.28], [-2.01, 7.55, 12.46], [-4.02, 8.96, 13.66], [-0.0, 4.61, 14.66], [-2.01, 6.02, 15.86], [2.01, 11.32, 16.04], [-0.0, 2.95, 17.15], [-0.0, 8.18, 17.42], [-2.01, 4.8, 18.2], [2.01, 10.03, 18.47], [-0.0, 1.66, 19.58], [-0.0, 6.96, 19.76], [-2.01, 8.37, 20.97], [-2.01, 4.02, 21.96], [-4.02, 5.43, 23.17], [-0.0, 0.71, 23.34], [-2.01, 2.36, 24.45], [-2.01, 7.59, 24.72], [-0.0, 4.21, 25.51], [-4.02, 9.44, 25.78], [2.01, 11.09, 26.89], [-2.01, 6.37, 27.06], [-4.02, 7.78, 28.27], [-0.0, 3.43, 29.26], [-1.97, 4.88, 30.22], [2.1, 10.14, 30.79], [-0.08, 1.98, 31.58], [-0.05, 7.1, 32.43], [-2.01, 3.82, 32.68], [-1.79, 8.97, 33.13], [-11.62, 10.59, 34.36], [-0.22, 3.87, 35.85], [-2.28, 7.88, 36.05], [-2.3, 9.01, 50.31], [-5.72, 8.22, 49.99], [1.34, 9.4, 49.28], [-3.94, 8.48, 47.37], [-1.12, 7.49, 47.37], [-1.51, 10.5, 47.37], [1.28, 9.53, 45.45], [-2.18, 8.81, 44.83], [-5.63, 8.09, 44.21], [-0.44, 9.14, 42.33], [-3.25, 10.15, 42.33], [-2.85, 7.14, 42.33], [-5.69, 8.21, 40.3], [1.29, 9.49, 39.78], [-2.2, 8.72, 39.21], [3.02, 9.81, 36.99], [0.12, 10.75, 37.36], [0.37, 7.83, 37.36], [-3.11, 15.02, 50.31], [-6.52, 14.23, 49.99], [-3.49, 5.4, 49.28], [-4.74, 14.49, 47.37], [-1.93, 13.51, 47.37], [-6.34, 6.49, 47.37], [-3.55, 5.52, 45.45], [-2.98, 14.82, 44.83], [-6.44, 14.1, 44.21], [-5.26, 5.13, 42.33], [-4.06, 16.16, 42.33], [-3.66, 13.15, 42.33], [-6.47, 14.14, 40.25], [-3.45, 5.39, 39.85], [-2.88, 14.74, 39.26], [-1.62, 5.55, 37.45], [-4.48, 6.75, 37.44], [-4.01, 3.65, 37.46], [-8.74, 17.03, 50.31], [-0.09, 6.21, 49.99], [-5.1, 17.42, 49.28], [1.69, 6.48, 47.37], [-7.56, 15.51, 47.37], [-7.95, 18.51, 47.37], [-5.15, 17.54, 45.45], [-8.61, 16.83, 44.83], [-0.0, 6.08, 44.21], [-6.87, 17.16, 42.33], [2.38, 8.14, 42.33], [-9.29, 15.15, 42.33], [-0.01, 6.19, 40.61], [-5.13, 17.49, 39.75], [-8.62, 16.93, 39.13], [-7.36, 7.62, 37.17], [-10.19, 8.99, 37.23], [-5.81, 15.65, 37.42], [-7.93, 11.01, 50.31], [-11.35, 10.22, 49.99], [-4.29, 11.41, 49.28], [-9.57, 10.49, 47.37], [-6.75, 9.5, 47.37], [-7.14, 12.5, 47.37], [-4.35, 11.53, 45.45], [-7.81, 10.81, 44.83], [-11.26, 10.09, 44.21], [-6.07, 11.14, 42.33], [-8.88, 12.15, 42.33], [-8.48, 9.14, 42.33], [-11.37, 10.22, 40.22], [-4.35, 11.45, 39.72], [-7.83, 10.72, 39.22], [-2.52, 11.98, 37.16], [-5.48, 12.69, 37.17], [-5.0, 9.68, 37.1], [-1.5, 3.0, 50.31], [-0.89, 12.22, 49.99], [-9.92, 13.41, 49.28], [0.89, 12.49, 47.37], [-0.32, 1.48, 47.37], [-0.71, 4.48, 47.37], [-9.98, 13.54, 45.45], [-1.37, 2.79, 44.83], [-0.81, 12.1, 44.21], [0.37, 3.13, 42.33], [-2.45, 4.13, 42.33], [1.98, 11.15, 42.33], [-0.94, 12.14, 40.43], [-9.86, 13.44, 39.8], [-1.19, 2.65, 39.08], [-8.16, 13.79, 37.05], [1.24, 4.99, 37.63], [-10.7, 11.92, 36.89]], "relaxed_positions_A": [[-6.03, 15.15, 7.29], [-8.04, 16.53, 8.49], [-4.03, 11.85, 8.7], [-6.04, 13.51, 9.83], [-10.06, 8.78, 10.13], [-4.02, 15.39, 10.85], [-8.05, 10.63, 11.16], [-6.04, 12.29, 12.28], [-6.03, 17.58, 12.46], [-8.04, 18.98, 13.66], [-4.02, 14.64, 14.66], [-6.03, 16.04, 15.86], [-6.03, 11.32, 16.04], [-4.02, 12.97, 17.15], [-8.04, 8.18, 17.42], [-6.03, 14.82, 18.2], [-6.03, 10.03, 18.47], [-4.02, 11.68, 19.58], [-8.04, 6.96, 19.76], [-10.05, 8.37, 20.97], [-6.03, 14.05, 21.96], [-8.04, 15.45, 23.17], [-4.02, 10.73, 23.34], [-6.03, 12.38, 24.45], [-6.03, 17.61, 24.72], [-4.02, 14.23, 25.51], [-8.04, 19.46, 25.78], [-6.03, 11.09, 26.89], [-6.03, 16.39, 27.06], [-8.04, 17.8, 28.27], [-4.02, 13.45, 29.26], [-6.07, 14.87, 30.24], [-6.15, 9.97, 30.63], [-3.9, 11.91, 31.47], [-7.98, 6.89, 31.72], [-6.1, 13.82, 32.7], [-9.62, 9.53, 33.0], [-4.22, 11.54, 35.16], [-4.07, 15.18, 33.72], [-5.21, 17.38, 35.36], [-6.03, 5.13, 7.29], [-4.02, 16.53, 8.49], [-0.01, 11.85, 8.7], [-2.02, 13.51, 9.83], [-6.04, 8.78, 10.13], [-4.02, 5.36, 10.85], [-4.03, 10.63, 11.16], [-2.02, 12.29, 12.28], [-6.03, 7.55, 12.46], [-8.04, 8.96, 13.66], [-4.02, 4.61, 14.66], [-6.03, 6.02, 15.86], [-2.01, 11.32, 16.04], [0.0, 12.97, 17.15], [-4.02, 8.18, 17.42], [-2.01, 14.82, 18.2], [-2.01, 10.03, 18.47], [0.0, 11.68, 19.58], [-4.02, 6.96, 19.76], [-6.03, 8.37, 20.97], [-2.01, 14.05, 21.96], [-4.02, 15.45, 23.17], [0.0, 10.73, 23.34], [-2.01, 12.38, 24.45], [-6.03, 7.59, 24.72], [-4.02, 4.21, 25.51], [-8.04, 9.44, 25.78], [-2.01, 11.09, 26.89], [-6.03, 6.37, 27.06], [-8.04, 7.78, 28.27], [-4.02, 3.43, 29.26], [-5.74, 5.15, 30.61], [-2.02, 10.16, 30.53], [0.21, 11.81, 31.56], [-4.09, 6.65, 32.27], [-2.0, 13.56, 32.69], [-6.0, 8.37, 32.72], [-0.05, 10.6, 34.13], [-2.0, 2.18, 36.5], [-2.01, 15.0, 36.24], [2.01, 5.13, 7.29], [-0.0, 6.5, 8.49], [-8.05, 11.85, 8.7], [-10.06, 13.51, 9.83], [2.0, 8.78, 10.13], [-8.05, 15.39, 10.85], [-0.01, 0.61, 11.16], [-10.06, 12.29, 12.28], [2.01, 7.55, 12.46], [0.0, 8.96, 13.66], [-8.04, 14.64, 14.66], [2.01, 6.02, 15.86], [-10.05, 11.32, 16.04], [-8.04, 12.97, 17.15], [-8.04, 18.2, 17.42], [-10.05, 14.82, 18.2], [-10.05, 10.03, 18.47], [-8.04, 11.68, 19.58], [-8.04, 16.98, 19.76], [2.01, 8.37, 20.97], [-10.05, 14.05, 21.96], [0.0, 5.43, 23.17], [-8.04, 10.73, 23.34], [-10.05, 12.38, 24.45], [2.01, 7.59, 24.72], [-8.04, 14.23, 25.51], [0.0, 9.44, 25.78], [-10.05, 11.09, 26.89], [2.01, 6.37, 27.06], [0.0, 7.78, 28.27], [-8.04, 13.45, 29.26], [-9.72, 15.1, 30.67], [-10.19, 10.21, 30.5], [-8.36, 11.47, 31.88], [-8.17, 16.78, 32.19], [-10.11, 13.63, 32.82], [2.0, 8.56, 32.68], [-8.06, 10.99, 36.25], [-8.33, 15.63, 36.56], [2.26, 7.68, 35.8], [-2.01, 5.13, 7.29], [-4.02, 6.5, 8.49], [-0.01, 1.83, 8.7], [-2.02, 3.48, 9.83], [-2.02, 8.78, 10.13], [-0.0, 5.36, 10.85], [-0.01, 10.63, 11.16], [-2.02, 2.27, 12.28], [-2.01, 7.55, 12.46], [-4.02, 8.96, 13.66], [0.0, 4.61, 14.66], [-2.01, 6.02, 15.86], [2.01, 11.32, 16.04], [0.0, 2.95, 17.15], [0.0, 8.18, 17.42], [-2.01, 4.8, 18.2], [2.01, 10.03, 18.47], [0.0, 1.66, 19.58], [0.0, 6.96, 19.76], [-2.01, 8.37, 20.97], [-2.01, 4.02, 21.96], [-4.02, 5.43, 23.17], [0.0, 0.71, 23.34], [-2.01, 2.36, 24.45], [-2.01, 7.59, 24.72], [0.0, 4.21, 25.51], [-4.02, 9.44, 25.78], [2.01, 11.09, 26.89], [-2.01, 6.37, 27.06], [-4.02, 7.78, 28.27], [0.0, 3.43, 29.26], [-1.97, 4.84, 30.28], [2.02, 10.1, 30.48], [0.02, 2.06, 31.68], [-0.14, 7.01, 32.37], [-2.04, 3.65, 32.7], [-1.82, 8.98, 32.96], [-11.75, 10.58, 34.22], [-0.4, 3.92, 35.91], [-2.22, 8.1, 36.26], [-2.22, 8.94, 50.44], [-5.63, 8.14, 50.11], [1.42, 9.33, 49.4], [-3.85, 8.41, 47.49], [-1.04, 7.42, 47.5], [-1.43, 10.42, 47.49], [1.36, 9.45, 45.58], [-2.09, 8.74, 44.96], [-5.55, 8.02, 44.34], [-0.35, 9.07, 42.45], [-3.17, 10.07, 42.46], [-2.77, 7.06, 42.45], [-5.61, 8.18, 40.43], [1.33, 9.54, 39.96], [-2.19, 8.69, 39.43], [3.02, 9.88, 37.45], [-0.08, 10.61, 37.18], [0.43, 7.79, 37.8], [-3.02, 14.95, 50.44], [-6.44, 14.16, 50.11], [-3.4, 5.32, 49.4], [-4.66, 14.42, 47.49], [-1.84, 13.43, 47.5], [-6.25, 6.41, 47.49], [-3.46, 5.44, 45.58], [-2.9, 14.75, 44.96], [-6.35, 14.03, 44.34], [-5.18, 5.06, 42.45], [-3.97, 16.09, 42.46], [-3.57, 13.08, 42.45], [-6.35, 14.08, 40.48], [-3.4, 5.37, 39.98], [-2.82, 14.87, 39.39], [-1.58, 5.66, 37.56], [-4.4, 6.77, 37.59], [-3.97, 3.62, 37.59], [-8.65, 16.95, 50.44], [-0.0, 6.14, 50.11], [-5.01, 17.35, 49.4], [1.78, 6.4, 47.49], [-7.47, 15.44, 47.5], [-7.86, 18.44, 47.49], [-5.07, 17.47, 45.58], [-8.53, 16.75, 44.96], [0.08, 6.01, 44.34], [-6.79, 17.09, 42.45], [2.46, 8.07, 42.46], [-9.2, 15.08, 42.45], [0.09, 6.13, 40.73], [-5.06, 17.46, 39.88], [-8.6, 16.9, 39.22], [-7.26, 7.68, 37.31], [-10.15, 9.02, 37.41], [-5.85, 15.71, 37.49], [-7.85, 10.94, 50.44], [-11.27, 10.15, 50.11], [-4.21, 11.34, 49.4], [-9.48, 10.41, 47.49], [-6.67, 9.42, 47.5], [-7.06, 12.43, 47.49], [-4.27, 11.46, 45.58], [-7.72, 10.74, 44.96], [-11.18, 10.02, 44.34], [-5.98, 11.07, 42.45], [-8.8, 12.08, 42.46], [-8.4, 9.07, 42.45], [-11.28, 10.07, 40.48], [-4.27, 11.43, 39.85], [-7.79, 10.7, 39.4], [-2.57, 12.16, 37.31], [-5.5, 12.69, 37.35], [-4.77, 9.71, 37.23], [-1.41, 2.92, 50.44], [-0.81, 12.15, 50.11], [-9.84, 13.34, 49.4], [0.97, 12.42, 47.49], [-0.23, 1.41, 47.5], [-0.62, 4.41, 47.49], [-9.9, 13.46, 45.58], [-1.29, 2.72, 44.96], [-0.72, 12.03, 44.34], [0.45, 3.05, 42.45], [-2.36, 4.06, 42.46], [2.06, 11.07, 42.45], [-0.87, 12.07, 40.51], [-9.89, 13.39, 40.04], [-1.1, 2.85, 39.23], [-8.21, 13.41, 37.71], [1.31, 4.93, 37.64], [-10.83, 11.94, 36.63]], "largest_force_eV_per_A": 0.056}, "notes_on_the_results": {"warnings": ["The Fermi level has reached r²SCAN's own conduction band, whose carriers hold it back, so the barriers are less sure. The edges are read just behind the relaxed atoms.", "The joined cell has rearranged, moving an atom of As in As₂Te₃ by 4.6 Å, and another search could end elsewhere.", "The crystals have begun to react or mix, and the values include that. These atoms have lost at least half of their shortest bonds to their own crystal, and are bonded to the other: 4 Te of As₂Te₃ (from As to Mg) and 3 As of As₂Te₃ (from Te to Mg)."]}, "run_times": ["structure search with the learned potential PET-MAD and D3 (250 atoms): 676 s on 16 vCPUs (Intel Xeon).", "r²SCAN+rVV10 potentials and edges of a bulk crystal in our DFT code (10 atoms): 6 s on 16 vCPUs (AMD EPYC).", "HSE06 band edges of a bulk crystal in our DFT code (10 atoms): 19 s on 16 vCPUs (AMD EPYC).", "r²SCAN+rVV10 relaxation of a slab in our DFT code (250 atoms): 1,619 s on 60 vCPUs (Intel Xeon).", "r²SCAN+rVV10 single point of a slab in our DFT code (250 atoms): 1,029 s on 60 vCPUs (Intel Xeon).", "r²SCAN+rVV10 relaxation of a slab in our DFT code, 2 runs (90 to 160 atoms): 362 to 373 s each on 16 vCPUs (Intel Xeon).", "r²SCAN+rVV10 single point of a slab in our DFT code, 2 runs (90 to 160 atoms): 133 to 398 s each on 16 vCPUs (Intel Xeon).", "r²SCAN+rVV10 relaxation of a slab in our DFT code, with no result as it stopped with an error, 2 runs: 475 to 597 s each on 16 vCPUs (Intel Xeon)."]}